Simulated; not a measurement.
{"material": "Pm-3m LaPb₃(100) on I4/mmm Ba₂ZrO₄(001)", "family": "metals on semiconductors and insulators", "design": {"substrate": "Ba2ZrO4", "film": "LaPb3", "fit": 1}, "method": "One abrupt interface between two stoichiometric slabs in vacuum, at 0 K, with the film strained to the substrate. Indices are on the axes of each space group's standard setting. Each crystal was relaxed beforehand in r²SCAN+rVV10 in VASP. The learned potential PET-MAD ranked its faces and endings, and with D3 chose the arrangement, and but for magnetic metals and some other magnets set the film's thinning and inner displacements and each slab's far face, which DFT holds as they are. r²SCAN+rVV10 in our DFT code (PAW, 480 eV, dipole correction) relaxed up to 6 Å on each side of the interface, and the same atoms of each slab alone, for up to three pairs of endings. The values are those of the pair with the highest work of separation less the cost of its two cuts, which is the potential's less what the bare slabs gain in DFT. Band edges are those of the unstrained bulk crystals in HSE06, plus any spin–orbit shift from r²SCAN in VASP, lined up by the atoms' potentials in each slab's middle, and followed to the interface along any field there.", "check_against_measurements": {"summary": "The barriers were compared with published measurements on 249 pairs, whatever face was measured and with a pair's two barriers related by its measured gap, and were 0.45 eV off for electrons and 0.53 for holes (root mean square), with the largest misses on wide gaps. Their differences between two substrates under one metal beat predicting none, though for electrons only narrowly without the gaps of over 5 eV, but those between two metals on one substrate didn't: they were 0.44 eV off against 0.38, though 70% of those measured at 0.2 eV or more had the right sign. The works were compared with those of 62 pairs, mostly from liquid drops on ceramics or glass and then raised by 28% (the median by which the solid metals' calculated surface energies exceed their liquids' measured surface tensions), and were 0.76 J/m² too high on average, most of all on nitrides, SiC and diamond, and their differences were worse than predicting none (1.04 against 0.54 J/m²). The dipole is unchecked. Where two metals' barriers were calculated to differ by 0.65 eV or more, the measured difference was typically a third of that, so a ranking of metals is the calculation's, and may not hold in real contacts. The 25 electron barriers that were calculated at 0.6 eV or less, with 1.5 eV or more for holes, were 0.5 eV too low on average. About a fifth of the library was added after this comparison: most of its magnets, ordered alloys and semimetals, every crystal of over 24 atoms, and those with Pr, Nd or a noble gas. Eleven electron barriers with those metals, seven of them Cr's, were then 0.77 eV off, or 0.43 without Cr on BN, which was 2.2 eV too low. Three more were stopped unfinished.", "properties": {"electron barrier": {"bar": "missed, with an error in a change of substrate of 0.63 eV, against a bar of 0.40 and 1.31 for predicting no change", "least_change_taken_as_resolved": "0.65 eV"}, "hole barrier": {"bar": "missed, with an error in a change of substrate of 0.80 eV, against a bar of 0.40 and 1.71 for predicting no change", "least_change_taken_as_resolved": "0.8 eV"}}, "failed": {"a barrier's change between two metals on one substrate": "an error of 0.44 eV, against a bar of 0.40 and 0.38 for predicting no change", "work of separation": "an error in a change of 1.04 J/m², against a bar of 0.45 and 0.54 for predicting no change"}}, "known_limit": "Against measurements of liquid metals on crystals with a gap, this method's works of separation did worse than predicting no change. They are those of ideal, clean faces, and can be many times the measured ones, above all on diamond, SiC and nitrides. Our DFT code often warns that a k-mesh, which is shifted off Γ, lacks the crystal's symmetry. For 107 bulk crystals with that warning, the HSE06 gaps were within 0.1 eV of VASP's. Its effect on the slabs is untested.", "warnings": ["Nothing tests whether the two crystals would react, or whether this interface could be grown. Other faces, endings or oxygen contents can give very different values."], "caution": "Some of these results are doubtful; see the notes after them.", "substrate": {"formula": "Ba2ZrO4", "space_group": "I4/mmm", "lattice_lengths_A": [4.182, 4.182, 13.431], "face": "(001)", "cells_in_the_ending": 1, "outer_planes_before_relaxing": "BaO, ZrO₂ at 2.1 Å", "hse06_gap_eV": 4.61, "r2scan_rvv10_gap_without_spin_orbit_coupling_eV": 3.61, "spin_orbit_coupling_included": true, "bare_ionisation_energy_eV": 4.77, "bare_electron_affinity_eV": 0.16}, "film": {"formula": "LaPb3", "space_group": "Pm-3m", "lattice_lengths_A": [4.921, 4.921, 4.921], "face": "(100)", "cells_in_the_ending": 1, "outer_planes_before_relaxing": "LaPb, Pb₂ at 2.5 Å", "note": "The lattice lengths are the unstrained crystal's, and the bare levels the strained film's.", "bare_work_function_eV": 3.46}, "fit": "4 cells of LaPb₃(100) on 5 of Ba₂ZrO₄(001), with [001] along [2-10], in 87.4 Å² and 153 atoms; the film is strained by −5.0% and −5.0% in the plane and +6.4% along its normal", "values": {"electron_barrier_eV": 0.74, "hole_barrier_eV": 3.87, "work_of_separation_J_per_m2": 0.71, "shortest_distance_across_A": 2.32, "interface_dipole_eV": 2.56}, "standard_errors": {}, "definitions": {"electron_barrier_eV": "The substrate's conduction edge less the Fermi level.", "hole_barrier_eV": "The Fermi level less the substrate's valence edge.", "work_of_separation_J_per_m2": "The energy to part the interface into two relaxed slabs, with the film still strained.", "shortest_distance_across_A": "The shortest distance between an atom of the substrate and one of the film.", "interface_dipole_eV": "How far joining raises the film's levels against the substrate's, from where a common vacuum level puts them."}, "search": ["the learned potential PET-MAD, with D3's dispersion, relaxed 32 placings of 2 pairs of endings, and has a work of separation of 0.70 J/m² for this one", "Ba₂ZrO₄ ends, before relaxing and in one cell of its face, in BaO, ZrO₂ at 2.1 Å", "LaPb₃ ends, before relaxing and in one cell of its face, in LaPb, Pb₂ at 2.5 Å"], "other_endings": ["in the same DFT with LaPb₃ ending in Pb₂, LaPb at 2.5 Å, which ranks 0.22 J/m² behind: electron barrier 2.44 eV, hole barrier 2.17 eV, dipole +1.48 eV and work of separation 0.50 J/m² (its joined cell's furthest atom, of Pb, moved 0.99 Å)"], "bonding": "shortest distance across 2.32 Å (La–O, the film's atom first); contacts within 1.17 times their covalent radii and 0.7 Å of both atoms' shortest: La–O 2.3 per nm² at 2.32–2.33 Å, Pb–Ba 4.6 per nm² at 3.49–3.82 Å, La–Ba 2.3 per nm² at 3.92–3.93 Å", "structure": {"cell_A": [[4.182, 8.363, 0.0], [-8.363, 4.182, 0.0], [0.0, 0.0, 48.0]], "symbols": "O Ba Zr O O Ba O O Ba Zr O O Ba O O Ba Zr O O Ba O O Ba Zr O O Ba O O Ba Zr O O Ba O O Ba Zr O O Ba O O Ba Zr O O Ba O O Ba Zr O O Ba O O Ba Zr O O Ba O O Ba Zr O O Ba O O Ba Zr O O Ba O O Ba Zr O O Ba O O Ba Zr O O Ba O O Ba Zr O O Ba O O Ba Zr O O Ba O Pb Pb La Pb Pb Pb La Pb Pb Pb La Pb Pb Pb La Pb Pb Pb La Pb Pb Pb La Pb Pb Pb La Pb Pb Pb La Pb Pb Pb La Pb Pb Pb La Pb Pb Pb La Pb Pb Pb La Pb", "substrate_atoms": 105, "positions_from_the_learned_potential_A": [[-4.19, 4.19, 6.94], [-2.09, 6.28, 7.05], [-4.18, 4.18, 9.0], [-2.1, 4.18, 9.0], [-4.19, 6.27, 9.01], [-2.09, 6.27, 11.01], [-4.19, 4.19, 11.15], [-2.09, 6.27, 13.61], [-4.18, 4.18, 13.75], [-2.09, 6.27, 15.73], [-4.18, 6.27, 15.73], [-2.09, 4.18, 15.73], [-4.18, 4.18, 17.71], [-2.09, 6.27, 17.85], [-4.26, 4.25, 20.32], [-2.1, 6.29, 20.44], [-4.16, 4.18, 22.45], [-2.08, 4.18, 22.27], [-4.15, 6.31, 22.6], [-2.08, 6.14, 24.47], [-3.97, 3.99, 24.47], [-4.19, 8.37, 6.94], [-2.09, 10.46, 7.05], [-4.18, 8.37, 9.0], [-2.1, 8.36, 9.0], [-4.19, 10.46, 9.01], [-2.09, 10.45, 11.01], [-4.19, 8.37, 11.15], [-2.09, 10.45, 13.61], [-4.18, 8.36, 13.75], [-2.09, 10.45, 15.73], [-4.18, 10.45, 15.73], [-2.09, 8.36, 15.73], [-4.18, 8.36, 17.71], [-2.09, 10.45, 17.85], [-4.19, 8.42, 20.44], [-2.04, 10.46, 20.44], [-4.19, 8.41, 22.47], [-2.12, 8.39, 22.51], [-4.17, 10.47, 22.71], [-1.93, 10.43, 24.5], [-4.45, 8.48, 24.93], [4.17, 8.37, 6.94], [-6.27, 6.28, 7.05], [-0.0, 0.0, 9.0], [-6.28, 4.18, 9.0], [-0.01, 2.09, 9.01], [-6.28, 6.27, 11.01], [-0.01, 0.01, 11.15], [-6.27, 6.27, 13.61], [0.0, 0.0, 13.75], [-6.27, 6.27, 15.73], [0.0, 2.09, 15.73], [-6.27, 4.18, 15.73], [0.0, 0.0, 17.71], [-6.27, 6.27, 17.85], [-4.19, 12.46, 20.46], [-6.26, 6.26, 20.43], [-4.15, 12.52, 22.48], [-6.26, 4.18, 22.51], [-0.01, 2.05, 22.5], [-6.25, 6.36, 24.36], [-8.0, 4.33, 24.94], [-0.01, 4.19, 6.94], [2.09, 6.28, 7.05], [-0.0, 4.18, 9.0], [2.09, 4.18, 9.0], [-0.01, 6.27, 9.01], [2.09, 6.27, 11.01], [-0.01, 4.19, 11.15], [2.09, 6.27, 13.61], [0.0, 4.18, 13.75], [2.09, 6.27, 15.73], [-0.0, 6.27, 15.73], [2.09, 4.18, 15.73], [0.0, 4.18, 17.71], [2.09, 6.27, 17.85], [0.1, 4.09, 20.29], [2.06, 6.29, 20.44], [-0.01, 4.17, 22.38], [-6.26, 8.36, 22.49], [0.01, 6.26, 22.34], [1.87, 6.3, 24.47], [-0.14, 4.22, 24.43], [-0.01, 8.37, 6.94], [-2.09, 2.09, 7.05], [-0.0, 8.37, 9.0], [2.09, 8.36, 9.0], [-0.01, 10.46, 9.01], [-2.09, 2.09, 11.01], [-0.01, 8.37, 11.15], [-2.09, 2.09, 13.61], [0.0, 8.36, 13.75], [-2.09, 2.09, 15.73], [0.0, 10.45, 15.73], [2.09, 8.36, 15.73], [0.0, 8.36, 17.71], [-2.09, 2.09, 17.85], [0.04, 8.35, 20.33], [-2.11, 2.07, 20.44], [-0.01, 8.36, 22.47], [2.13, 8.35, 22.63], [0.01, 10.44, 22.37], [-2.04, 2.13, 24.44], [-0.11, 8.24, 24.49], [-4.13, 10.87, 41.06], [-3.09, 7.73, 41.06], [-5.18, 8.77, 38.09], [-2.04, 9.82, 38.71], [-4.12, 10.86, 35.62], [-3.08, 7.73, 35.62], [-5.17, 8.77, 33.0], [-2.03, 9.82, 33.0], [-4.13, 10.85, 30.22], [-3.23, 7.72, 30.42], [-4.82, 8.62, 27.17], [-1.93, 9.93, 28.01], [-6.22, 6.69, 41.06], [-5.18, 3.55, 41.06], [-7.27, 4.59, 38.09], [-4.13, 5.64, 38.71], [-6.21, 6.68, 35.62], [-5.17, 3.54, 35.62], [-7.26, 4.59, 33.0], [-4.12, 5.63, 33.0], [-6.26, 6.7, 29.97], [-5.25, 3.67, 30.38], [-7.65, 4.54, 27.17], [-4.32, 5.43, 27.6], [0.05, 8.78, 41.06], [1.1, 5.64, 41.06], [-1.0, 6.68, 38.09], [2.14, 7.73, 38.71], [0.06, 8.77, 35.62], [1.1, 5.63, 35.62], [-0.99, 6.68, 33.0], [2.15, 7.73, 33.0], [0.08, 8.77, 30.56], [1.2, 5.51, 30.34], [-1.07, 6.68, 28.26], [2.0, 7.6, 27.91], [-2.04, 4.6, 41.06], [-0.99, 1.46, 41.06], [-3.09, 2.5, 38.09], [0.05, 3.55, 38.71], [-2.03, 4.59, 35.62], [-0.99, 1.45, 35.62], [-3.08, 2.5, 33.0], [0.06, 3.54, 33.0], [-1.98, 4.57, 30.58], [-0.84, 1.42, 30.39], [-2.99, 2.54, 28.25], [0.09, 3.81, 27.04]], "relaxed_positions_A": [[-4.19, 4.19, 6.94], [-2.09, 6.28, 7.05], [-4.18, 4.18, 9.0], [-2.1, 4.18, 9.0], [-4.19, 6.27, 9.01], [-2.09, 6.27, 11.01], [-4.19, 4.19, 11.15], [-2.09, 6.27, 13.61], [-4.18, 4.18, 13.75], [-2.09, 6.27, 15.73], [-4.18, 6.27, 15.73], [-2.09, 4.18, 15.73], [-4.18, 4.18, 17.71], [-2.09, 6.27, 17.85], [-4.25, 4.28, 20.28], [-2.11, 6.31, 20.47], [-4.16, 4.19, 22.42], [-2.08, 4.19, 22.25], [-4.15, 6.32, 22.55], [-2.11, 6.15, 24.52], [-4.0, 4.03, 24.42], [-4.19, 8.37, 6.94], [-2.09, 10.46, 7.05], [-4.18, 8.37, 9.0], [-2.1, 8.36, 9.0], [-4.19, 10.46, 9.01], [-2.09, 10.45, 11.01], [-4.19, 8.37, 11.15], [-2.09, 10.45, 13.61], [-4.18, 8.36, 13.75], [-2.09, 10.45, 15.73], [-4.18, 10.45, 15.73], [-2.09, 8.36, 15.73], [-4.18, 8.36, 17.71], [-2.09, 10.45, 17.85], [-4.19, 8.44, 20.43], [-2.08, 10.47, 20.48], [-4.19, 8.41, 22.51], [-2.12, 8.39, 22.52], [-4.17, 10.48, 22.66], [-1.91, 10.43, 24.5], [-4.43, 8.44, 24.82], [4.17, 8.37, 6.94], [-6.27, 6.28, 7.05], [-0.0, 0.0, 9.0], [-6.28, 4.18, 9.0], [-0.01, 2.09, 9.01], [-6.28, 6.27, 11.01], [-0.01, 0.01, 11.15], [-6.27, 6.27, 13.61], [0.0, 0.0, 13.75], [-6.27, 6.27, 15.73], [0.0, 2.09, 15.73], [-6.27, 4.18, 15.73], [0.0, 0.0, 17.71], [-6.27, 6.27, 17.85], [-4.18, 12.48, 20.43], [-6.26, 6.28, 20.47], [-4.15, 12.54, 22.51], [-6.26, 4.19, 22.47], [-0.01, 2.07, 22.49], [-6.24, 6.33, 24.36], [-8.07, 4.3, 24.81], [-0.01, 4.19, 6.94], [2.09, 6.28, 7.05], [-0.0, 4.18, 9.0], [2.09, 4.18, 9.0], [-0.01, 6.27, 9.01], [2.09, 6.27, 11.01], [-0.01, 4.19, 11.15], [2.09, 6.27, 13.61], [0.0, 4.18, 13.75], [2.09, 6.27, 15.73], [0.0, 6.27, 15.73], [2.09, 4.18, 15.73], [0.0, 4.18, 17.71], [2.09, 6.27, 17.85], [0.09, 4.1, 20.28], [2.09, 6.28, 20.48], [-0.02, 4.18, 22.39], [-6.27, 8.38, 22.48], [0.0, 6.27, 22.35], [1.87, 6.33, 24.48], [-0.15, 4.24, 24.44], [-0.01, 8.37, 6.94], [-2.09, 2.09, 7.05], [-0.0, 8.37, 9.0], [2.09, 8.36, 9.0], [-0.01, 10.46, 9.01], [-2.09, 2.09, 11.01], [-0.01, 8.37, 11.15], [-2.09, 2.09, 13.61], [0.0, 8.36, 13.75], [-2.09, 2.09, 15.73], [0.0, 10.45, 15.73], [2.09, 8.36, 15.73], [0.0, 8.36, 17.71], [-2.09, 2.09, 17.85], [0.01, 8.34, 20.3], [-2.08, 2.06, 20.47], [-0.01, 8.36, 22.45], [2.12, 8.36, 22.56], [0.01, 10.45, 22.33], [-2.09, 2.13, 24.46], [-0.04, 8.32, 24.46], [-4.11, 10.83, 41.03], [-3.07, 7.69, 41.04], [-5.17, 8.73, 38.07], [-2.02, 9.78, 38.69], [-4.11, 10.82, 35.6], [-3.06, 7.69, 35.6], [-5.15, 8.73, 32.98], [-2.02, 9.78, 32.98], [-4.13, 10.83, 30.25], [-3.23, 7.69, 30.4], [-4.85, 8.58, 27.1], [-1.96, 9.86, 27.94], [-6.2, 6.65, 41.03], [-5.16, 3.51, 41.04], [-7.26, 4.55, 38.07], [-4.11, 5.6, 38.69], [-6.2, 6.64, 35.6], [-5.15, 3.5, 35.6], [-7.24, 4.55, 32.98], [-4.11, 5.6, 32.98], [-6.22, 6.64, 30.05], [-5.24, 3.62, 30.38], [-7.66, 4.51, 27.1], [-4.31, 5.39, 27.53], [0.07, 8.74, 41.03], [1.11, 5.6, 41.04], [-0.98, 6.64, 38.07], [2.16, 7.69, 38.69], [0.08, 8.73, 35.6], [1.12, 5.6, 35.6], [-0.97, 6.64, 32.98], [2.17, 7.69, 32.98], [0.1, 8.72, 30.54], [1.19, 5.48, 30.36], [-1.05, 6.62, 28.26], [2.03, 7.56, 27.89], [-2.02, 4.56, 41.03], [-0.98, 1.42, 41.04], [-3.07, 2.46, 38.07], [0.07, 3.51, 38.69], [-2.02, 4.55, 35.6], [-0.97, 1.41, 35.6], [-3.06, 2.46, 32.98], [0.08, 3.5, 32.98], [-1.99, 4.53, 30.56], [-0.82, 1.4, 30.37], [-3.01, 2.5, 28.26], [0.06, 3.75, 26.94]], "largest_force_eV_per_A": 0.054}, "notes_on_the_results": {"warnings": ["In the joined cell, through much of the slab of LaPb₃, some distances between neighbours have changed by about 0.4 Å beyond any strain, so it may no longer have the structure that is named."]}, "run_times": ["structure search with the learned potential PET-MAD and D3 (153 atoms): 217 s on 16 vCPUs (AMD EPYC).", "r²SCAN+rVV10 potentials and edges of a bulk crystal in our DFT code (7 atoms): 8 s on 16 vCPUs (AMD EPYC).", "HSE06 band edges of a bulk crystal in our DFT code (7 atoms): 9 s on 16 vCPUs (AMD EPYC).", "r²SCAN+rVV10 relaxation of a slab in our DFT code (153 atoms): 2,608 s on 16 vCPUs (Intel Xeon).", "r²SCAN+rVV10 single point of a slab in our DFT code, 2 runs (153 atoms): 247 to 323 s each on 60 vCPUs (AMD EPYC).", "r²SCAN+rVV10 relaxation of a slab in our DFT code, 4 runs (48 to 153 atoms): 44 to 522 s each on 16 vCPUs (AMD EPYC, Intel Xeon).", "r²SCAN+rVV10 single point of a slab in our DFT code, 3 runs (48 to 105 atoms): 67 to 102 s each on 16 vCPUs (AMD EPYC)."]}